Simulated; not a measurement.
{"series": "Single impacts of Xe on bare Pt(111), at 45° from the normal, aimed at point 4 of an evenly scattered sequence", "what_changes": "the impact's energy", "about": "These values are gathered from the members' own records, and the series may have further members that aren't given here. A pair of members is compared in the methods that have both. The methods disagree on it if two put it in opposite orders, each by more than any stated margin, and it's otherwise too close to tell if one is within that margin. Signs are counted likewise. A percentage is null where the mean size is within the margin. Agreement between methods doesn't show that they're right.", "quantities": [{"quantity": "the share of its energy that the projectile takes away, in %", "methods_and_checks": ["Each value is from one trajectory of a neutral atom into a slab at rest, by Born–Oppenheimer dynamics in VASP in the functional that is named. In r²SCAN this method passed our check against measured scattering and trapping of noble gases on Pt and W, which doesn't test damage or sputtering. The periodic cells are small, which can change what leaves and the damage. Such cells were tested against much larger ones with Ar, on a learned potential. Where either cell lost an atom off its top, both lost as many in about 70%. The counts of broken bonds differed by 28% of their mean. Bonds are judged by distance."], "members": [{"member": "4 eV", "note": "In r²SCAN: The Xe is reflected, and keeps 2.09 eV (52.3% of its energy). Nothing else leaves within 484 fs. No bond is left broken or new.", "r²SCAN": 52.3}, {"member": "6.8 eV", "note": "In r²SCAN: The Xe is reflected, and keeps 3.48 eV (51.1% of its energy). Nothing else leaves within 412 fs. No bond is left broken or new.", "r²SCAN": 51.1}, {"member": "14.3 eV", "note": "In r²SCAN: The Xe is reflected, and keeps 7.08 eV (49.5% of its energy). Nothing else leaves within 320 fs. No bond is left broken or new.", "r²SCAN": 49.5}]}, {"quantity": "the projectile's greatest depth beneath the host's highest atom, in Å", "methods_and_checks": ["Each value is from one trajectory of a neutral atom into a slab at rest, by Born–Oppenheimer dynamics in VASP in the functional that is named. In r²SCAN this method passed our check against measured scattering and trapping of noble gases on Pt and W, which doesn't test damage or sputtering."], "members": [{"member": "4 eV", "r²SCAN": -1.9}, {"member": "6.8 eV", "r²SCAN": -1.74}, {"member": "14.3 eV", "r²SCAN": -1.51}]}, {"quantity": "the greatest kinetic energy of any of the slab's atoms, in eV", "methods_and_checks": ["Each value is from one trajectory of a neutral atom into a slab at rest, by Born–Oppenheimer dynamics in VASP in the functional that is named. In r²SCAN this method passed our check against measured scattering and trapping of noble gases on Pt and W, which doesn't test damage or sputtering."], "members": [{"member": "4 eV", "r²SCAN": 0.47}, {"member": "6.8 eV", "r²SCAN": 1.23}, {"member": "14.3 eV", "r²SCAN": 3.42}]}, {"quantity": "the potential energy at the step with the greatest force on the projectile, in eV", "methods_and_checks": ["Single points in VASP on structures from one r²SCAN trajectory for each member, counted from the slab at rest and the projectile far away. All the methods share those structures, and what an impact leaves is partly chance, so their agreement doesn't make a jump between members a trend. No such energy has been checked against a measurement."], "members": [{"member": "4 eV", "r²SCAN": 1.72, "r²SCAN+rVV10": 1.39, "PBEsol": 1.18, "RPBE": 2.54}, {"member": "6.8 eV", "r²SCAN": 2.97, "r²SCAN+rVV10": 2.58, "PBEsol": 2.28, "RPBE": 3.81}, {"member": "14.3 eV", "r²SCAN": 5.88, "r²SCAN+rVV10": 5.49, "PBEsol": 5.07, "RPBE": 6.85}], "agreement": {"margin": 0.2, "all methods": {"on_each_member's_sign": {"agree": 3, "disagree": 0}, "on_each_pair's_order": {"agree": 3, "disagree": 0}}, "r²SCAN+rVV10 against r²SCAN": {"on_each_member's_sign": {"agree": 3, "disagree": 0}, "on_each_pair's_order": {"agree": 3, "disagree": 0}, "mean_difference": -0.37, "mean_absolute_difference_as_percent_of_the_mean_size": 10.5, "mean_absolute_difference_in_changes_between_members_as_percent_of_their_mean_size": 1.4}, "PBEsol against r²SCAN": {"on_each_member's_sign": {"agree": 3, "disagree": 0}, "on_each_pair's_order": {"agree": 3, "disagree": 0}, "mean_difference": -0.68, "mean_absolute_difference_as_percent_of_the_mean_size": 19.3, "mean_absolute_difference_in_changes_between_members_as_percent_of_their_mean_size": 6.5}, "RPBE against r²SCAN": {"on_each_member's_sign": {"agree": 3, "disagree": 0}, "on_each_pair's_order": {"agree": 3, "disagree": 0}, "mean_difference": 0.877, "mean_absolute_difference_as_percent_of_the_mean_size": 24.9, "mean_absolute_difference_in_changes_between_members_as_percent_of_their_mean_size": 3.6}}}]}